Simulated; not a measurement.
{"formula": "PdPt2Cu", "space_group": "Imma", "property": "orbital make-up of the electronic states", "method": {"name": "r²SCAN, with Löwdin's projections of the states", "program": "our DFT code", "known_error": "In our tests on 61 crystals, our DFT code and VASP agreed within 0.05 eV on a centre and 1 point on a share nine times in ten, but another choice of orbitals often changes a share by 10 to 60% of itself, and typically moves a centre by 0.1 eV, or by 0.3 for an early metal's d and 0.7 for a metal's p."}, "notes": ["Our DFT code projects the states on free atoms' orbitals, made orthogonal by Löwdin's method, and our own script averages over energy, so counts and shares are approximate.", "A shell's centre is the mean energy of the middle 80% of its filled states, over all its element's atoms, and its marks are the means around their 10% and 90% points. Its count includes its share of the bonds, so a formally empty shell has one too.", "Energies are from the Fermi level, and states are counted down to −12 eV. A shell may have gaps between its marks, so its centre is a mean and needn't be a level. Weight in a distant band can pull a mark far out, and the centre too.", "Densities of states are of both spins, and are converged to about 5%, except beside narrow peaks and in dips. Those at the Fermi level are averaged over about 0.1 eV, so beside a steep edge they take in its tail.", "The rest of the states lies in shells that aren't named, such as most elements' outer s, or in no orbital, as between the atoms. Most metals' empty p shells aren't projected on, so their neighbours' counts and shares take in part of that weight.", "These states are calculated without spin–orbit coupling, which would split Pt 5d."], "values": {"filled_shells": {"Pd 4d": {"electrons_per_atom": 9.3, "centre_eV": -2.97, "lower_mark_eV": -5.5, "upper_mark_eV": -0.7}, "Pt 5d": {"electrons_per_atom": 9.0, "centre_eV": -3.3, "lower_mark_eV": -5.8, "upper_mark_eV": -0.7}, "Cu 3d": {"electrons_per_atom": 9.8, "centre_eV": -1.99, "lower_mark_eV": -3.7, "upper_mark_eV": -0.7}}, "states_at_the_fermi_level_per_eV_per_atom": 0.86, "mean_states_per_eV_per_atom_in_ranges_from_the_fermi_level": {"−1.5 to 0 eV": 1.59, "−0.3 to 0 eV": 0.96, "0 to 0.3 eV": 0.78, "0 to 1.5 eV": 0.42}, "shares_at_the_fermi_level_percent": {"Pt 5d": 59, "Pd 4d": 26, "Cu 3d": 6, "the rest": 9}, "states_at_the_fermi_level_per_eV_per_atom_of_its_element": {"Pd 4d": 0.88, "Pt 5d": 1.03, "Cu 3d": 0.2}}, "structure": {"cell": {"a": 5.469, "b": 7.745, "c": 5.424}, "sites": [["Pd", "4a", 0, 0, 0], ["Pt", "4b", 0, 0, 0.5], ["Pt", "4c", 0.25, 0.25, 0.25], ["Cu", "4d", 0.25, 0.25, 0.75]], "relaxed_in": "r²SCAN", "starting_structure": "a guess, made by putting other elements into another crystal's structure, and relaxing or resizing it with learned potentials"}, "ground_state": {"method": "r²SCAN", "program": "our DFT code", "energy_above_hull_meV_per_atom": 0, "magnetic_order": "none"}, "notes_on_the_results": {"notes": ["Within 1.5 eV of the Fermi level the density of states, per eV and atom and averaged over about 0.1 eV, is highest (2.19) at −0.70 eV. Within 1.5 eV of the Fermi level it is lowest (0.27) at +0.75 eV."]}, "run_times": {"this_property": ["Our DFT code, r²SCAN single point with density of states (8 atoms, 9×9×9 k-mesh, 17×17×17 k-mesh for the density of states): 30 s on 16 vCPUs (AMD EPYC)."]}}